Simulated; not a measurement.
{"material": "P6₃/mmc Pt₂B(0001) on P-4m2 InGaSb₂(100) [zincblende (110)]", "family": "metals on semiconductors and insulators", "design": {"substrate": "InGaSb2", "film": "Pt2B", "fit": 1}, "method": "One abrupt interface between two stoichiometric slabs in vacuum, at 0 K, with the film strained to the substrate. Indices are on the axes of each space group's standard setting. Each crystal was relaxed beforehand in r²SCAN+rVV10 in VASP. The learned potential PET-MAD ranked its faces and endings, and with D3 chose the arrangement, and but for magnetic metals and some other magnets set the film's thinning and inner displacements and each slab's far face, which DFT holds as they are. r²SCAN+rVV10 in our DFT code (PAW, 480 eV, dipole correction) relaxed up to 6 Å on each side of the interface, and the same atoms of each slab alone, for up to three pairs of endings. The values are those of the pair with the highest work of separation less the cost of its two cuts, which is the potential's less what the bare slabs gain in DFT. Band edges are those of the unstrained bulk crystals in HSE06, plus any spin–orbit shift from r²SCAN in VASP, lined up by the atoms' potentials in each slab's middle, and followed to the interface along any field there.", "check_against_measurements": {"summary": "The barriers were compared with published measurements on 249 pairs, whatever face was measured and with a pair's two barriers related by its measured gap, and were 0.45 eV off for electrons and 0.53 for holes (root mean square), with the largest misses on wide gaps. Their differences between two substrates under one metal beat predicting none, though for electrons only narrowly without the gaps of over 5 eV, but those between two metals on one substrate didn't: they were 0.44 eV off against 0.38, though 70% of those measured at 0.2 eV or more had the right sign. The works were compared with those of 62 pairs, mostly from liquid drops on ceramics or glass and then raised by 28% (the median by which the solid metals' calculated surface energies exceed their liquids' measured surface tensions), and were 0.76 J/m² too high on average, most of all on nitrides, SiC and diamond, and their differences were worse than predicting none (1.04 against 0.54 J/m²). The dipole is unchecked. Where two metals' barriers were calculated to differ by 0.65 eV or more, the measured difference was typically a third of that, so a ranking of metals is the calculation's, and may not hold in real contacts. The 25 electron barriers that were calculated at 0.6 eV or less, with 1.5 eV or more for holes, were 0.5 eV too low on average. About a fifth of the library was added after this comparison: most of its magnets, ordered alloys and semimetals, every crystal of over 24 atoms, and those with Pr, Nd or a noble gas. Eleven electron barriers with those metals, seven of them Cr's, were then 0.77 eV off, or 0.43 without Cr on BN, which was 2.2 eV too low. Three more were stopped unfinished.", "properties": {"electron barrier": {"bar": "missed, with an error in a change of substrate of 0.63 eV, against a bar of 0.40 and 1.31 for predicting no change", "least_change_taken_as_resolved": "0.65 eV"}, "hole barrier": {"bar": "missed, with an error in a change of substrate of 0.80 eV, against a bar of 0.40 and 1.71 for predicting no change", "least_change_taken_as_resolved": "0.8 eV"}}, "failed": {"a barrier's change between two metals on one substrate": "an error of 0.44 eV, against a bar of 0.40 and 0.38 for predicting no change", "work of separation": "an error in a change of 1.04 J/m², against a bar of 0.45 and 0.54 for predicting no change"}}, "known_limit": "Against measurements of liquid metals on crystals with a gap, this method's works of separation did worse than predicting no change. They are those of ideal, clean faces, and can be many times the measured ones, above all on diamond, SiC and nitrides.", "warnings": ["Under this face, InGaSb₂'s ordered cell has planes with unlike shares of In and Ga, where a random alloy's are alike. So its bare levels and the values belong to this ordering and ending, and needn't be the alloy's.", "InGaSb₂ is a small ordered cell, which stands for a crystal whose mixed atoms are usually disordered. Its gap and band edges may differ from a random one's by a few tenths of an eV.", "Nothing tests how far the two crystals would react in time, or whether this interface could be grown. Other faces, endings or oxygen contents can give very different values."], "caution": "Some of these results are doubtful; see the notes after them.", "substrate": {"formula": "InGaSb2", "space_group": "P-4m2", "lattice_lengths_A": [4.445, 4.445, 6.388], "face": "(100)", "cells_in_the_ending": 1, "outer_planes_before_relaxing": "InSb, GaSb at 2.2 Å", "on_the_relaxed_bare_face": "each element's outermost atom lies at a depth of 0.0 Å for Sb, 0.7 Å for In and 2.4 Å for Ga", "hse06_gap_eV": 0.11, "r2scan_rvv10_gap_without_spin_orbit_coupling_eV": 0.06, "spin_orbit_coupling_included": true, "bare_ionisation_energy_eV": 4.44, "bare_electron_affinity_eV": 4.32}, "film": {"formula": "Pt2B", "space_group": "P6_3/mmc", "lattice_lengths_A": [2.923, 2.923, 10.326], "face": "(0001)", "cells_in_the_ending": 1, "outer_planes_before_relaxing": "Pt, B at 1.4 Å, Pt at 2.8 Å", "on_the_relaxed_bare_face": "each element's outermost atom lies at a depth of 0.0 Å for Pt and 1.3 Å for B", "note": "The lattice lengths are the unstrained crystal's, and the bare levels the strained film's.", "bare_work_function_eV": 5.4}, "fit": "15 cells of Pt₂B(0001) on 4 of InGaSb₂(100), with [11-20] along [010], in 113.6 Å² and 215 atoms; the film is strained by +1.4% and +0.9% in the plane and −0.9% along its normal", "values": {"electron_barrier_eV": -0.09, "hole_barrier_eV": 0.2, "work_of_separation_J_per_m2": 2.22, "shortest_distance_across_A": 2.61, "interface_dipole_eV": 1.16}, "standard_errors": {"work_of_separation_J_per_m2": 0.01, "electron_barrier_eV": 0.2, "hole_barrier_eV": 0.2, "interface_dipole_eV": 0.22, "shortest_distance_across_A": 0.08}, "definitions": {"electron_barrier_eV": "The substrate's conduction edge less the Fermi level.", "hole_barrier_eV": "The Fermi level less the substrate's valence edge.", "work_of_separation_J_per_m2": "The energy to part the interface into two relaxed slabs, with the film still strained.", "shortest_distance_across_A": "The shortest distance between an atom of the substrate and one of the film.", "interface_dipole_eV": "How far joining raises the film's levels against the substrate's, from where a common vacuum level puts them.", "standard_errors": "Rough allowances for tied endings, a field in a slab, charge in r²SCAN's bands or a semimetal's gap on the k-mesh. They aren't statistical, and leave out the method's own error."}, "search": ["the learned potential PET-MAD, with D3's dispersion, relaxed 32 placings of 2 pairs of endings, and has a work of separation of 1.88 J/m² for this one", "InGaSb₂ ends, before relaxing and in one cell of its face, in InSb, GaSb at 2.2 Å", "Pt₂B ends, before relaxing and in one cell of its face, in Pt, B at 1.4 Å, Pt at 2.8 Å", "InGaSb₂'s indices are on its ordered cell's axes, and its (100) is the (110) face of its parent zincblende"], "other_endings": ["in the same DFT with InGaSb₂ ending in GaSb, InSb at 2.2 Å, which ranks 0.01 J/m² behind: electron barrier −0.07 eV, hole barrier 0.19 eV, dipole +1.00 eV and work of separation 2.21 J/m², with a bare ionisation energy of 4.59 eV for InGaSb₂ and Pt–Ga nearest across (its joined cell's furthest atom, of Sb, moved 0.92 Å; less sure, for charge in r²SCAN's own bands, a negative barrier and the start of a reaction or of mixing)", "another pair of endings ties with the first, in this ranking or in the potential's alone, so its values could have come first"], "bonding": "shortest distance across 2.61 Å (Pt–Sb, the film's atom first); contacts within 1.17 times their covalent radii and 0.7 Å of both atoms' shortest: Pt–Sb 8.8 per nm² at 2.61–2.81 Å, Pt–In 10.6 per nm² at 2.65–2.92 Å", "structure": {"cell_A": [[-8.889, 0.0, 0.0], [-4.445, -12.776, 0.0], [0.0, 0.0, 50.4]], "symbols": "Ga Sb In Sb Ga Sb In Sb Ga Sb In Sb Ga Sb In Sb Ga Sb In Sb Ga Sb In Sb Ga Sb In Sb Ga Sb In Sb Ga Sb In Sb Ga Sb In Sb Ga Sb In Sb Ga Sb In Sb Ga Sb In Sb Ga Sb In Sb Ga Sb In Sb Ga Sb In Sb Ga Sb In Sb Ga Sb In Sb Ga Sb In Sb Ga Sb In Sb Pt B Pt Pt B Pt Pt B Pt Pt B Pt Pt B Pt Pt B Pt Pt B Pt Pt B Pt Pt B Pt Pt B Pt Pt B Pt Pt B Pt Pt B Pt Pt B Pt Pt B Pt Pt B Pt Pt B Pt Pt B Pt Pt B Pt Pt B Pt Pt B Pt Pt B Pt Pt B Pt Pt B Pt Pt B Pt Pt B Pt Pt B Pt Pt B Pt Pt B Pt Pt B Pt Pt B Pt Pt B Pt Pt B Pt Pt B Pt Pt B Pt Pt B Pt Pt B Pt Pt B Pt Pt B Pt Pt B Pt Pt B Pt Pt B Pt Pt B Pt Pt B Pt Pt B Pt", "substrate_atoms": 80, "positions_from_the_learned_potential_A": [[-6.67, -3.63, 8.29], [-8.89, -4.83, 7.43], [-8.89, -6.31, 9.86], [-6.67, -1.65, 10.02], [-6.67, -3.19, 12.19], [-8.89, -4.68, 12.19], [-8.89, -6.39, 14.41], [-6.67, -1.71, 14.41], [-6.67, -3.19, 16.63], [-8.89, -4.68, 16.63], [-8.89, -6.39, 18.86], [-6.67, -1.71, 18.86], [-6.67, -3.19, 21.08], [-8.89, -4.68, 21.08], [-8.89, -6.36, 23.32], [-6.67, -1.78, 23.37], [-6.69, -3.15, 25.71], [-8.93, -4.65, 25.55], [-9.28, -6.29, 27.8], [-6.7, -1.35, 27.86], [-2.23, -3.63, 8.29], [-4.45, -4.83, 7.43], [-4.44, -6.31, 9.86], [-2.22, -1.65, 10.02], [-2.22, -3.19, 12.19], [-4.44, -4.68, 12.19], [-4.44, -6.39, 14.41], [-2.22, -1.71, 14.41], [-2.22, -3.19, 16.63], [-4.44, -4.68, 16.63], [-4.44, -6.39, 18.86], [-2.22, -1.71, 18.86], [-2.22, -3.19, 21.08], [-4.44, -4.68, 21.08], [-4.46, -6.37, 23.32], [-2.23, -1.66, 23.24], [-2.24, -3.22, 25.36], [-4.44, -4.65, 25.54], [-4.07, -6.25, 27.81], [-2.26, -2.08, 27.8], [-6.67, -10.02, 8.29], [-8.89, -11.22, 7.43], [-8.89, -12.7, 9.86], [-6.67, -8.04, 10.02], [-6.67, -9.58, 12.19], [-8.89, -11.07, 12.19], [-4.44, 0.0, 14.41], [-6.67, -8.1, 14.41], [-6.67, -9.58, 16.63], [-8.89, -11.07, 16.63], [-4.44, 0.0, 18.86], [-6.67, -8.1, 18.86], [-6.67, -9.58, 21.08], [-8.89, -11.07, 21.08], [-4.49, -0.03, 23.27], [-6.68, -8.06, 23.25], [-6.68, -9.42, 25.52], [-8.8, -11.04, 25.45], [-8.5, -12.38, 27.84], [-6.67, -7.61, 27.46], [-11.11, -10.02, 8.29], [-4.45, -11.22, 7.43], [-4.44, -12.7, 9.86], [-11.11, -8.04, 10.02], [-11.11, -9.58, 12.19], [-4.44, -11.07, 12.19], [0.0, 0.0, 14.41], [-11.11, -8.1, 14.41], [-11.11, -9.58, 16.63], [-4.44, -11.07, 16.63], [0.0, 0.0, 18.86], [-11.11, -8.1, 18.86], [-11.11, -9.58, 21.08], [-4.44, -11.07, 21.08], [-8.86, -0.04, 23.27], [-11.12, -8.09, 23.32], [-11.13, -9.75, 25.4], [-4.56, -11.05, 25.45], [-4.91, -12.38, 27.84], [-11.15, -8.73, 27.89], [-11.16, -10.58, 42.97], [-9.68, -11.43, 41.66], [-11.16, -10.58, 40.22], [-9.67, -11.43, 37.87], [-11.15, -10.58, 36.5], [-9.67, -11.43, 35.13], [-11.15, -10.6, 32.77], [-9.66, -11.41, 31.42], [-11.15, -10.52, 30.01], [-3.75, -8.02, 42.97], [-11.16, -8.87, 41.66], [-3.75, -8.03, 40.22], [-11.15, -8.88, 37.87], [-3.75, -8.03, 36.5], [-11.16, -8.88, 35.13], [-3.76, -8.02, 32.77], [-11.15, -8.88, 31.47], [-3.77, -8.06, 30.03], [-5.24, -5.46, 42.97], [-3.75, -6.32, 41.66], [-5.23, -5.47, 40.22], [-3.75, -6.32, 37.87], [-5.23, -5.47, 36.5], [-3.75, -6.32, 35.13], [-5.23, -5.47, 32.84], [-3.75, -6.3, 31.45], [-5.21, -5.48, 30.12], [-6.72, -2.91, 42.97], [-5.23, -3.76, 41.66], [-6.71, -2.92, 40.22], [-5.23, -3.77, 37.87], [-6.71, -2.92, 36.5], [-5.23, -3.77, 35.13], [-6.71, -2.98, 32.78], [-5.22, -3.76, 31.39], [-6.7, -2.88, 30.04], [-8.2, -0.35, 42.97], [-6.71, -1.21, 41.66], [-8.2, -0.36, 40.22], [-6.71, -1.21, 37.87], [-8.19, -0.36, 36.5], [-6.71, -1.21, 35.13], [-8.21, -0.36, 32.81], [-6.71, -1.25, 31.55], [-8.15, -0.37, 30.1], [-8.2, -10.58, 42.97], [-6.71, -11.43, 41.66], [-8.2, -10.58, 40.22], [-6.71, -11.43, 37.87], [-8.19, -10.58, 36.5], [-6.71, -11.43, 35.13], [-8.19, -10.57, 32.81], [-6.71, -11.37, 31.42], [-8.22, -10.63, 30.04], [-9.68, -8.02, 42.97], [-8.2, -8.87, 41.66], [-9.68, -8.03, 40.22], [-8.19, -8.88, 37.87], [-9.67, -8.03, 36.5], [-8.19, -8.88, 35.13], [-9.66, -8.02, 32.77], [-8.18, -8.91, 31.42], [-9.64, -8.05, 30.03], [-2.27, -5.46, 42.97], [-9.68, -6.32, 41.66], [-2.27, -5.47, 40.22], [-9.67, -6.32, 37.87], [-2.26, -5.47, 36.5], [-9.67, -6.32, 35.13], [-2.26, -5.46, 32.77], [-9.67, -6.3, 31.45], [-2.27, -5.5, 29.99], [-3.75, -2.91, 42.97], [-2.27, -3.76, 41.66], [-3.75, -2.92, 40.22], [-2.26, -3.77, 37.87], [-3.75, -2.92, 36.5], [-2.27, -3.77, 35.13], [-3.74, -2.94, 32.75], [-2.26, -3.79, 31.36], [-3.7, -2.9, 30.01], [-5.24, -0.35, 42.97], [-3.75, -1.21, 41.66], [-5.23, -0.36, 40.22], [-3.75, -1.21, 37.87], [-5.23, -0.36, 36.5], [-3.75, -1.21, 35.13], [-5.21, -0.37, 32.81], [-3.74, -1.22, 31.44], [-5.26, -0.37, 30.09], [-5.24, -10.58, 42.97], [-12.64, -11.43, 41.66], [-5.23, -10.58, 40.22], [-12.64, -11.43, 37.87], [-5.23, -10.58, 36.5], [-12.64, -11.43, 35.13], [-5.23, -10.57, 32.81], [-12.63, -11.41, 31.42], [-5.19, -10.63, 30.04], [-6.72, -8.02, 42.97], [-5.23, -8.87, 41.66], [-6.71, -8.03, 40.22], [-5.23, -8.88, 37.87], [-6.71, -8.03, 36.5], [-5.23, -8.88, 35.13], [-6.71, -8.02, 32.75], [-5.23, -8.91, 31.42], [-6.7, -8.09, 30.02], [-8.2, -5.46, 42.97], [-6.71, -6.32, 41.66], [-8.2, -5.47, 40.22], [-6.71, -6.32, 37.87], [-8.19, -5.47, 36.5], [-6.71, -6.32, 35.13], [-8.19, -5.47, 32.84], [-6.71, -6.32, 31.45], [-8.21, -5.47, 30.12], [-9.68, -2.91, 42.97], [-8.2, -3.76, 41.66], [-9.68, -2.92, 40.22], [-8.19, -3.77, 37.87], [-9.67, -2.92, 36.5], [-8.19, -3.77, 35.13], [-9.67, -2.94, 32.75], [-8.19, -3.76, 31.39], [-9.71, -2.9, 30.0], [-2.27, -0.35, 42.97], [-0.79, -1.21, 41.66], [-2.27, -0.36, 40.22], [-0.78, -1.21, 37.87], [-2.26, -0.36, 36.5], [-0.79, -1.21, 35.13], [-2.26, -0.36, 32.77], [-0.78, -1.22, 31.44], [-2.26, -0.28, 30.04]], "relaxed_positions_A": [[-6.67, -3.63, 8.29], [-8.89, -4.83, 7.43], [-8.89, -6.31, 9.86], [-6.67, -1.65, 10.02], [-6.67, -3.19, 12.19], [-8.89, -4.68, 12.19], [-8.89, -6.39, 14.41], [-6.67, -1.71, 14.41], [-6.67, -3.19, 16.63], [-8.89, -4.68, 16.63], [-8.89, -6.39, 18.86], [-6.67, -1.71, 18.86], [-6.67, -3.19, 21.08], [-8.89, -4.68, 21.08], [-8.89, -6.36, 23.32], [-6.67, -1.8, 23.37], [-6.68, -3.16, 25.73], [-8.94, -4.66, 25.56], [-9.28, -6.2, 27.87], [-6.69, -1.42, 27.92], [-2.23, -3.63, 8.29], [-4.45, -4.83, 7.43], [-4.44, -6.31, 9.86], [-2.22, -1.65, 10.02], [-2.22, -3.19, 12.19], [-4.44, -4.68, 12.19], [-4.44, -6.39, 14.41], [-2.22, -1.71, 14.41], [-2.22, -3.19, 16.63], [-4.44, -4.68, 16.63], [-4.44, -6.39, 18.86], [-2.22, -1.71, 18.86], [-2.22, -3.19, 21.08], [-4.44, -4.68, 21.08], [-4.46, -6.37, 23.32], [-2.23, -1.67, 23.24], [-2.24, -3.19, 25.4], [-4.42, -4.66, 25.56], [-4.09, -6.18, 27.88], [-2.25, -2.13, 27.88], [-6.67, -10.02, 8.29], [-8.89, -11.22, 7.43], [-8.89, -12.7, 9.86], [-6.67, -8.04, 10.02], [-6.67, -9.58, 12.19], [-8.89, -11.07, 12.19], [-4.44, 0.0, 14.41], [-6.67, -8.1, 14.41], [-6.67, -9.58, 16.63], [-8.89, -11.07, 16.63], [-4.44, 0.0, 18.86], [-6.67, -8.1, 18.86], [-6.67, -9.58, 21.08], [-8.89, -11.07, 21.08], [-4.49, -0.06, 23.25], [-6.68, -8.06, 23.24], [-6.68, -9.44, 25.5], [-8.81, -11.06, 25.42], [-8.49, -12.15, 27.93], [-6.68, -7.64, 27.47], [-11.11, -10.02, 8.29], [-4.45, -11.22, 7.43], [-4.44, -12.7, 9.86], [-11.11, -8.04, 10.02], [-11.11, -9.58, 12.19], [-4.44, -11.07, 12.19], [0.0, 0.0, 14.41], [-11.11, -8.1, 14.41], [-11.11, -9.58, 16.63], [-4.44, -11.07, 16.63], [0.0, 0.0, 18.86], [-11.11, -8.1, 18.86], [-11.11, -9.58, 21.08], [-4.44, -11.07, 21.08], [-8.86, -0.06, 23.25], [-11.12, -8.08, 23.31], [-11.13, -9.72, 25.42], [-4.54, -11.07, 25.42], [-4.91, -12.16, 27.92], [-11.14, -8.83, 27.96], [-11.15, -10.52, 43.01], [-9.67, -11.37, 41.69], [-11.15, -10.53, 40.25], [-9.66, -11.38, 37.9], [-11.14, -10.53, 36.53], [-9.66, -11.38, 35.16], [-11.14, -10.61, 32.79], [-9.66, -11.43, 31.48], [-11.14, -10.52, 30.07], [-3.74, -7.97, 43.01], [-11.15, -8.82, 41.69], [-3.74, -7.97, 40.25], [-11.14, -8.82, 37.9], [-3.74, -7.97, 36.53], [-11.15, -8.82, 35.16], [-3.75, -8.03, 32.77], [-11.15, -8.88, 31.51], [-3.75, -8.03, 30.04], [-5.23, -5.41, 43.01], [-3.74, -6.26, 41.69], [-5.22, -5.42, 40.25], [-3.74, -6.27, 37.9], [-5.22, -5.42, 36.53], [-3.74, -6.27, 35.16], [-5.22, -5.47, 32.88], [-3.75, -6.3, 31.5], [-5.21, -5.46, 30.17], [-6.71, -2.86, 43.01], [-5.22, -3.71, 41.69], [-6.7, -2.86, 40.25], [-5.22, -3.71, 37.9], [-6.7, -2.86, 36.53], [-5.22, -3.71, 35.16], [-6.7, -2.98, 32.81], [-5.22, -3.76, 31.45], [-6.71, -2.87, 30.09], [-8.19, -0.3, 43.01], [-6.7, -1.15, 41.69], [-8.18, -0.31, 40.25], [-6.7, -1.16, 37.9], [-8.18, -0.31, 36.53], [-6.7, -1.16, 35.16], [-8.21, -0.38, 32.8], [-6.7, -1.24, 31.58], [-8.17, -0.39, 30.08], [-8.19, -10.52, 43.01], [-6.7, -11.37, 41.69], [-8.18, -10.53, 40.25], [-6.7, -11.38, 37.9], [-8.18, -10.53, 36.53], [-6.7, -11.38, 35.16], [-8.18, -10.58, 32.84], [-6.7, -11.39, 31.47], [-8.21, -10.6, 30.12], [-9.67, -7.97, 43.01], [-8.19, -8.82, 41.69], [-9.67, -7.97, 40.25], [-8.18, -8.82, 37.9], [-9.66, -7.97, 36.53], [-8.18, -8.82, 35.16], [-9.66, -8.02, 32.77], [-8.17, -8.88, 31.46], [-9.64, -8.03, 30.04], [-2.26, -5.41, 43.01], [-9.67, -6.26, 41.69], [-2.26, -5.42, 40.25], [-9.66, -6.27, 37.9], [-2.25, -5.42, 36.53], [-9.66, -6.27, 35.16], [-2.26, -5.48, 32.78], [-9.65, -6.3, 31.5], [-2.26, -5.5, 30.02], [-3.74, -2.86, 43.01], [-2.26, -3.71, 41.69], [-3.74, -2.86, 40.25], [-2.25, -3.71, 37.9], [-3.74, -2.86, 36.53], [-2.26, -3.71, 35.16], [-3.73, -2.94, 32.76], [-2.26, -3.79, 31.42], [-3.71, -2.9, 30.03], [-5.23, -0.3, 43.01], [-3.74, -1.15, 41.69], [-5.22, -0.31, 40.25], [-3.74, -1.16, 37.9], [-5.22, -0.31, 36.53], [-3.74, -1.16, 35.16], [-5.19, -0.38, 32.8], [-3.73, -1.22, 31.47], [-5.23, -0.4, 30.08], [-5.23, -10.52, 43.01], [-12.63, -11.37, 41.69], [-5.22, -10.53, 40.25], [-12.63, -11.38, 37.9], [-5.22, -10.53, 36.53], [-12.63, -11.38, 35.16], [-5.22, -10.58, 32.83], [-12.63, -11.43, 31.48], [-5.19, -10.61, 30.12], [-6.71, -7.97, 43.01], [-5.22, -8.82, 41.69], [-6.7, -7.97, 40.25], [-5.22, -8.82, 37.9], [-6.7, -7.97, 36.53], [-5.22, -8.82, 35.16], [-6.7, -8.01, 32.76], [-5.23, -8.89, 31.46], [-6.69, -8.05, 30.05], [-8.19, -5.41, 43.01], [-6.7, -6.26, 41.69], [-8.18, -5.42, 40.25], [-6.7, -6.27, 37.9], [-8.18, -5.42, 36.53], [-6.7, -6.27, 35.16], [-8.18, -5.47, 32.88], [-6.7, -6.3, 31.51], [-8.19, -5.46, 30.17], [-9.67, -2.86, 43.01], [-8.19, -3.71, 41.69], [-9.67, -2.86, 40.25], [-8.18, -3.71, 37.9], [-9.66, -2.86, 36.53], [-8.18, -3.71, 35.16], [-9.67, -2.94, 32.76], [-8.19, -3.76, 31.45], [-9.7, -2.89, 30.03], [-2.26, -0.3, 43.01], [-0.78, -1.15, 41.69], [-2.26, -0.31, 40.25], [-0.77, -1.16, 37.9], [-2.25, -0.31, 36.53], [-0.77, -1.16, 35.16], [-2.26, -0.35, 32.77], [-0.78, -1.22, 31.47], [-2.26, -0.31, 30.01]], "largest_force_eV_per_A": 0.043}, "notes_on_the_results": {"warnings": ["r²SCAN inverts InGaSb₂'s bands, at least with spin–orbit coupling, so its shifts are those of its p and s levels at Γ, which were told apart once beforehand. Its edges are less sure for that.", "The Fermi level has reached r²SCAN's own conduction band, whose carriers hold it back, so the barriers are less sure. The edges are read just behind the relaxed atoms.", "A negative barrier's size isn't reliable, since the edges were corrected after the charge had settled, and the k-mesh misses the band's extremum. It means that there is little or no barrier, and that the other is about the gap."]}, "run_times": ["structure search with the learned potential PET-MAD and D3 (215 atoms): 292 s on 16 vCPUs (AMD EPYC).", "r²SCAN+rVV10 potentials and edges of a bulk crystal in our DFT code (4 atoms): 4 s on 16 vCPUs (AMD EPYC).", "HSE06 band edges of a bulk crystal in our DFT code (4 atoms): 6 s on 16 vCPUs (AMD EPYC).", "r²SCAN+rVV10 relaxation of a slab in our DFT code, 5 runs (80 to 215 atoms): 101 to 1,448 s each on 16 vCPUs (Intel Xeon).", "r²SCAN+rVV10 single point of a slab in our DFT code, 2 runs (215 atoms): 805 to 956 s each on 60 vCPUs (Intel Xeon).", "r²SCAN+rVV10 single point of a slab in our DFT code, 3 runs (80 to 135 atoms): 183 to 364 s each on 16 vCPUs (Intel Xeon)."]}